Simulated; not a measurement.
{"series": "3 layers of WS₂, stacked as AbA BcB CaC", "what_changes": "the vertical field", "about": "These values are gathered from the members' own records, and the series may have further members that aren't given here. A pair of members is compared in the methods that have both. The methods disagree on it if two put it in opposite orders, each by more than any stated margin, and it's otherwise too close to tell if one is within that margin. Signs are counted likewise. A percentage is null where the mean size is within the margin. Agreement between methods doesn't show that they're right.", "quantities": [{"quantity": "the gap in the stack, in eV", "methods_and_checks": ["Plane-wave PAW DFT in VASP, for free-standing layers with static nuclei, each in its method's own structure. Any values in HSE06 or the RPA are instead single points on the r²SCAN+rVV10 structures. Each layer's type of structure is assumed, and it may never have been made in that form. A stacking's letters are its planes' sites from the bottom, with capitals for the anions and a space between layers. A step is the electrostatic potential in the vacuum above less that below. The response to a field wasn't checked against measurements. The atoms are held."], "members": [{"member": "−2 V/nm", "r²SCAN+rVV10": 1.2, "rev-vdW-DF2": 1.173, "LDA": 1.098, "HSE06": 1.565}, {"member": "−1 V/nm", "r²SCAN+rVV10": 1.342, "rev-vdW-DF2": 1.219, "LDA": 1.117}, {"member": "−0.4 V/nm", "r²SCAN+rVV10": 1.401, "rev-vdW-DF2": 1.22, "LDA": 1.11}, {"member": "0 V/nm", "r²SCAN+rVV10": 1.352, "rev-vdW-DF2": 1.209, "LDA": 1.098, "HSE06": 1.749}, {"member": "+0.4 V/nm", "r²SCAN+rVV10": 1.299, "rev-vdW-DF2": 1.19, "LDA": 1.08}, {"member": "+1 V/nm", "r²SCAN+rVV10": 1.212, "rev-vdW-DF2": 1.146, "LDA": 1.044}, {"member": "+2 V/nm", "r²SCAN+rVV10": 1.048, "rev-vdW-DF2": 1.043, "LDA": 0.962, "HSE06": 1.428}], "agreement": {"margin": 0.003, "all methods": {"on_each_member's_sign": {"agree": 7, "disagree": 0}, "on_each_pair's_order": {"agree": 16, "disagree": 4, "too_close_to_tell": 1}}, "rev-vdW-DF2 against r²SCAN+rVV10": {"on_each_member's_sign": {"agree": 7, "disagree": 0}, "on_each_pair's_order": {"agree": 18, "disagree": 2, "too_close_to_tell": 1}, "mean_difference": -0.0934, "mean_absolute_difference_as_percent_of_the_mean_size": 7.4, "mean_absolute_difference_in_changes_between_members_as_percent_of_their_mean_size": 54.7}, "LDA against r²SCAN+rVV10": {"on_each_member's_sign": {"agree": 7, "disagree": 0}, "on_each_pair's_order": {"agree": 16, "disagree": 4, "too_close_to_tell": 1}, "mean_difference": -0.192, "mean_absolute_difference_as_percent_of_the_mean_size": 15.2, "mean_absolute_difference_in_changes_between_members_as_percent_of_their_mean_size": 65.4}, "HSE06 against r²SCAN+rVV10": {"on_each_member's_sign": {"agree": 3, "disagree": 0}, "on_each_pair's_order": {"agree": 3, "disagree": 0}, "mean_difference": 0.381, "mean_absolute_difference_as_percent_of_the_mean_size": 31.7, "mean_absolute_difference_in_changes_between_members_as_percent_of_their_mean_size": 10.5}}}]}